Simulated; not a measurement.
{"series": "Ideal strengths of tetradymite Sb2Te3", "what_changes": "the load", "about": "These values are gathered from the members' own records, and the series may have further members that aren't given here. A pair of members is compared in the methods that have both. The methods disagree on it if two put it in opposite orders, each by more than any stated margin, and it's otherwise too close to tell if one is within that margin. Signs are counted likewise. A percentage is null where the mean size is within the margin. Agreement between methods doesn't show that they're right.", "quantities": [{"quantity": "the peak stress, in GPa", "methods_and_checks": [{"for": ["tension along [0 0 0 1]", "tension along [1 0 -1 0]", "tension along [2 -1 -1 0]"], "about": "The ideal strength is the first peak of the true stress against the engineering strain, along a path that keeps the cell's periodicity and the symmetry that the load leaves. It is an upper bound for a crystal with no defects, and real ones usually fail far below it. Each functional followed its own path in VASP 6.6.1 (a patched build), but any value of HSE06's is an estimate from a single point. On the cases calculated so far, the main method missed its check against published measurements, most of them taken from abstracts or at second hand: the limit in tension should be at least the strength of the best whiskers, nanowires and sheets, and was 2.4 times that at the median of 31 axes. But it was over 10% below in 5, mostly fcc metals along [1 1 0], whose measurements are themselves doubtful. Over all, the order was right in 84% of the pairs whose measurements differ by over 30%. "}, {"for": ["shear on (0 0 0 1) along [-1 1 0 0]", "shear on (0 0 0 1) along [1 -1 0 0]", "shear on (0 0 0 1) along [2 -1 -1 0]"], "about": "The ideal strength is the first peak of the true stress against the engineering strain, along a path that keeps the cell's periodicity and the symmetry that the load leaves. It is an upper bound for a crystal with no defects, and real ones usually fail far below it. Each functional followed its own path in VASP 6.6.1 (a patched build), but any value of HSE06's is an estimate from a single point. On the cases calculated so far, the main method missed its check against published measurements, most of them taken from abstracts or at second hand: a crystal's lowest limit in shear differed from the stress at an indenter's first pop-in by 38% (1.9 GPa) at the median of 22 crystals, and was the higher in 12, and the order was right in 83% of the pairs whose measurements differ by over 30%. "}], "members": [{"member": "tension along [0 0 0 1]", "r2SCAN+rVV10": 1.26, "rev-vdW-DF2": 1.26, "optB88-vdW": 1.28}, {"member": "tension along [1 0 -1 0]", "note": "In r²SCAN+rVV10 the path becomes unstable at about 5.5% strain and 2.86 GPa, which is 45% of its highest stress, by a soft phonon at q = (0.5, 0, -1). Beyond that the crystal would leave this path. It may fail there, or turn into a less symmetric form that carries more, which wasn't followed. HSE06's estimate is rough, since on its coarser k-mesh the same estimate of r²SCAN+rVV10's own stress is 22% off.", "r2SCAN+rVV10": 6.39, "rev-vdW-DF2": 5.73, "optB88-vdW": 5.63, "HSE06": 6.36}, {"member": "tension along [2 -1 -1 0]", "note": "In r²SCAN+rVV10 the path becomes unstable at about 5.2% strain and 2.57 GPa, which is 34% of its highest stress, by a soft phonon at q = (0.5, -0.5, -0.5). Beyond that the crystal would leave this path. It may fail there, or turn into a less symmetric form that carries more, which wasn't followed. HSE06's estimate is rough, since on its coarser k-mesh the same estimate of r²SCAN+rVV10's own stress is 17% off.", "r2SCAN+rVV10": 7.58, "rev-vdW-DF2": 6.12, "optB88-vdW": 6.08, "HSE06": 7.71}, {"member": "shear on (0 0 0 1) along [-1 1 0 0]", "r2SCAN+rVV10": 1.03, "rev-vdW-DF2": 1.18, "optB88-vdW": 1.06}, {"member": "shear on (0 0 0 1) along [1 -1 0 0]", "r2SCAN+rVV10": 0.49, "rev-vdW-DF2": 0.62, "optB88-vdW": 0.55}, {"member": "shear on (0 0 0 1) along [2 -1 -1 0]", "r2SCAN+rVV10": 0.57, "rev-vdW-DF2": 0.72, "optB88-vdW": 0.63}], "agreement": {"margin": 0.2, "all methods": {"on_each_member's_sign": {"agree": 6, "disagree": 0}, "on_each_pair's_order": {"agree": 13, "disagree": 0, "too_close_to_tell": 2}}, "rev-vdW-DF2 against r2SCAN+rVV10": {"on_each_member's_sign": {"agree": 6, "disagree": 0}, "on_each_pair's_order": {"agree": 13, "disagree": 0, "too_close_to_tell": 2}, "mean_difference": -0.282, "mean_absolute_difference_as_percent_of_the_mean_size": 14.7, "mean_absolute_difference_in_changes_between_members_as_percent_of_their_mean_size": 20.0}, "optB88-vdW against r2SCAN+rVV10": {"on_each_member's_sign": {"agree": 6, "disagree": 0}, "on_each_pair's_order": {"agree": 14, "disagree": 0, "too_close_to_tell": 1}, "mean_difference": -0.348, "mean_absolute_difference_as_percent_of_the_mean_size": 14.0, "mean_absolute_difference_in_changes_between_members_as_percent_of_their_mean_size": 19.3}, "HSE06 against r2SCAN+rVV10": {"on_each_member's_sign": {"agree": 2, "disagree": 0}, "on_each_pair's_order": {"agree": 1, "disagree": 0}, "mean_difference": 0.05, "mean_absolute_difference_as_percent_of_the_mean_size": 1.1, "mean_absolute_difference_in_changes_between_members_as_percent_of_their_mean_size": 13.4}}}, {"quantity": "the strain at the peak, in per cent", "methods_and_checks": [{"for": ["tension along [0 0 0 1]", "tension along [1 0 -1 0]", "tension along [2 -1 -1 0]"], "about": "The ideal strength is the first peak of the true stress against the engineering strain, along a path that keeps the cell's periodicity and the symmetry that the load leaves. It is an upper bound for a crystal with no defects, and real ones usually fail far below it. Each functional followed its own path in VASP 6.6.1 (a patched build), but any value of HSE06's is an estimate from a single point. On the cases calculated so far, the main method missed its check against published measurements, most of them taken from abstracts or at second hand: the limit in tension should be at least the strength of the best whiskers, nanowires and sheets, and was 2.4 times that at the median of 31 axes. But it was over 10% below in 5, mostly fcc metals along [1 1 0], whose measurements are themselves doubtful. Over all, the order was right in 84% of the pairs whose measurements differ by over 30%. "}, {"for": ["shear on (0 0 0 1) along [-1 1 0 0]", "shear on (0 0 0 1) along [1 -1 0 0]", "shear on (0 0 0 1) along [2 -1 -1 0]"], "about": "The ideal strength is the first peak of the true stress against the engineering strain, along a path that keeps the cell's periodicity and the symmetry that the load leaves. It is an upper bound for a crystal with no defects, and real ones usually fail far below it. Each functional followed its own path in VASP 6.6.1 (a patched build), but any value of HSE06's is an estimate from a single point. On the cases calculated so far, the main method missed its check against published measurements, most of them taken from abstracts or at second hand: a crystal's lowest limit in shear differed from the stress at an indenter's first pop-in by 38% (1.9 GPa) at the median of 22 crystals, and was the higher in 12, and the order was right in 83% of the pairs whose measurements differ by over 30%. "}], "members": [{"member": "tension along [0 0 0 1]", "r2SCAN+rVV10": 8.8, "rev-vdW-DF2": 11.0, "optB88-vdW": 10.8}, {"member": "tension along [1 0 -1 0]", "note": "In r²SCAN+rVV10 the path becomes unstable at about 5.5% strain and 2.86 GPa, which is 45% of its highest stress, by a soft phonon at q = (0.5, 0, -1). Beyond that the crystal would leave this path. It may fail there, or turn into a less symmetric form that carries more, which wasn't followed. HSE06's estimate is rough, since on its coarser k-mesh the same estimate of r²SCAN+rVV10's own stress is 22% off.", "r2SCAN+rVV10": 23.5, "rev-vdW-DF2": 25.0, "optB88-vdW": 25.0}, {"member": "tension along [2 -1 -1 0]", "note": "In r²SCAN+rVV10 the path becomes unstable at about 5.2% strain and 2.57 GPa, which is 34% of its highest stress, by a soft phonon at q = (0.5, -0.5, -0.5). Beyond that the crystal would leave this path. It may fail there, or turn into a less symmetric form that carries more, which wasn't followed. HSE06's estimate is rough, since on its coarser k-mesh the same estimate of r²SCAN+rVV10's own stress is 17% off.", "r2SCAN+rVV10": 24.2, "rev-vdW-DF2": 22.5, "optB88-vdW": 22.5}, {"member": "shear on (0 0 0 1) along [-1 1 0 0]", "r2SCAN+rVV10": 8.0, "rev-vdW-DF2": 7.4, "optB88-vdW": 7.7}, {"member": "shear on (0 0 0 1) along [1 -1 0 0]", "r2SCAN+rVV10": 5.2, "rev-vdW-DF2": 5.2, "optB88-vdW": 5.2}, {"member": "shear on (0 0 0 1) along [2 -1 -1 0]", "r2SCAN+rVV10": 5.2, "rev-vdW-DF2": 5.2, "optB88-vdW": 5.2}], "agreement": {"margin": 2.0, "all methods": {"on_each_member's_sign": {"agree": 6, "disagree": 0}, "on_each_pair's_order": {"agree": 12, "disagree": 0, "too_close_to_tell": 3}}, "rev-vdW-DF2 against r2SCAN+rVV10": {"on_each_member's_sign": {"agree": 6, "disagree": 0}, "on_each_pair's_order": {"agree": 12, "disagree": 0, "too_close_to_tell": 3}, "mean_difference": 0.233, "mean_absolute_difference_as_percent_of_the_mean_size": 8.0, "mean_absolute_difference_in_changes_between_members_as_percent_of_their_mean_size": 17.1}, "optB88-vdW against r2SCAN+rVV10": {"on_each_member's_sign": {"agree": 6, "disagree": 0}, "on_each_pair's_order": {"agree": 12, "disagree": 0, "too_close_to_tell": 3}, "mean_difference": 0.25, "mean_absolute_difference_as_percent_of_the_mean_size": 7.3, "mean_absolute_difference_in_changes_between_members_as_percent_of_their_mean_size": 15.9}}}]}